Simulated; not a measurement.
{"material": "Fm-3m GeTe(110) on I-42d CuInS₂(101)", "family": "junctions of semiconductors and insulators", "design": {"substrate": "CuInS2", "film": "GeTe Fm-3m", "fit": 1}, "method": "One abrupt interface between two stoichiometric slabs in vacuum, at 0 K, with the film strained to the substrate. Indices are on the axes of each space group's standard setting. Each crystal was relaxed beforehand in r²SCAN+rVV10 in VASP. The learned potential PET-MAD ranked its faces and endings, and with D3 chose the arrangement, and but for magnetic metals and some other magnets set the film's thinning and inner displacements and each slab's far face, which DFT holds as they are. r²SCAN+rVV10 in our DFT code (PAW, 480 eV, dipole correction) relaxed up to 6 Å on each side of the interface, and the same atoms of each slab alone, for up to three pairs of endings. The values are those of the pair with the highest work of separation less the cost of its two cuts, which is the potential's less what the bare slabs gain in DFT. Band edges are those of the unstrained bulk crystals in HSE06, plus any spin–orbit shift from r²SCAN in VASP, lined up by the atoms' potentials in each slab's middle, and followed to the interface along any field there.", "check_against_measurements": {"summary": "The valence offsets were compared with published measurements on 103 pairs, whatever face was measured, and the conduction offsets on 40, many of them derived from measured gaps. They were 0.91 and 0.93 eV off (root mean square). Half of the valence offsets were within 0.38 eV, but 19 missed by over 1 eV, and the worst by 3.9 eV. Sorted afterwards, those with a face that is said to be made neutral by a partly filled plane, or with a warning of a field, did no better than predicting no change, and those with a gap of over 6 eV were about 1.2 eV off. The work and the dipole are unchecked. About a fifth of the library was added after this comparison: most of its magnets, ordered alloys and semimetals, every crystal of over 24 atoms, and those with Pr, Nd or a noble gas.", "properties": {"valence offset": {"bar": "missed, with a mean error in a change of 0.92 eV, against a bar of 0.35 and 1.76 for predicting no change", "least_change_taken_as_resolved": "0.95 eV"}, "conduction offset": {"bar": "missed, with a mean error in a change of 0.70 eV, against a bar of 0.35 and 1.42 for predicting no change", "least_change_taken_as_resolved": "0.95 eV"}}}, "known_limit": "Our DFT code often warns that a k-mesh, which is shifted off Γ, lacks the crystal's symmetry. For 107 bulk crystals with that warning, the HSE06 gaps were within 0.1 eV of VASP's. Its effect on the slabs is untested.", "warnings": ["Spin–orbit coupling may close or invert GeTe's gap, which these edges don't allow for, so they may be out by a few tenths of an eV.", "Nothing tests how far the two crystals would react in time, or whether this interface could be grown. Other faces, endings or oxygen contents can give very different values."], "substrate": {"formula": "CuInS2", "space_group": "I-42d", "lattice_lengths_A": [5.497, 5.497, 11.102], "face": "(101)", "cells_in_the_ending": 1, "outer_planes_before_relaxing": "S, In at 0.8 Å, S at 1.4 Å, In at 2.0 Å", "on_the_relaxed_bare_face": "each element's outermost atom lies at a depth of 0.0 Å for S, 1.3 Å for In and 3.1 Å for Cu", "hse06_gap_eV": 1.19, "r2scan_rvv10_gap_without_spin_orbit_coupling_eV": 0.36, "spin_orbit_coupling_included": true, "bare_ionisation_energy_eV": 5.99, "bare_electron_affinity_eV": 4.8}, "film": {"formula": "GeTe", "space_group": "Fm-3m", "lattice_lengths_A": [5.945, 5.945, 5.945], "face": "(110)", "cells_in_the_ending": 1, "outer_planes_before_relaxing": "GeTe, GeTe at 2.1 Å", "on_the_relaxed_bare_face": "each element's outermost atom lies at a depth of 0.0 Å for Te and 0.2 Å for Ge", "note": "The lattice lengths are the unstrained crystal's, and the bare levels the strained film's.", "hse06_gap_eV": 0.28, "r2scan_rvv10_gap_without_spin_orbit_coupling_eV": 0.12, "spin_orbit_coupling_included": true, "bare_ionisation_energy_eV": 4.6, "bare_electron_affinity_eV": 4.32}, "fit": "4 cells of GeTe(110) on 3 of CuInS₂(101), with [1-11] along [1-3-1], in 102.2 Å² and 208 atoms; the film is strained by +4.2% and −1.9% in the plane and +1.0% along its normal", "values": {"valence_offset_eV": 0.75, "conduction_offset_eV": -0.15, "work_of_separation_J_per_m2": 0.54, "shortest_distance_across_A": 2.42, "interface_dipole_eV": -0.63, "alignment": "straddling (type I), with the lower conduction edge in GeTe and the higher valence edge in GeTe"}, "standard_errors": {"work_of_separation_J_per_m2": 0.02, "valence_offset_eV": 0.27, "conduction_offset_eV": 0.27, "interface_dipole_eV": 0.31, "shortest_distance_across_A": 0.02}, "definitions": {"valence_offset_eV": "The film's valence edge less the substrate's.", "conduction_offset_eV": "The film's conduction edge less the substrate's.", "work_of_separation_J_per_m2": "The energy to part the interface into two relaxed slabs, with the film still strained.", "shortest_distance_across_A": "The shortest distance between an atom of the substrate and one of the film.", "interface_dipole_eV": "How far joining raises the film's levels against the substrate's, from where a common vacuum level puts them.", "standard_errors": "Rough allowances for tied endings, a field in a slab, charge in r²SCAN's bands or a semimetal's gap on the k-mesh. They aren't statistical, and leave out the method's own error."}, "search": ["the learned potential PET-MAD, with D3's dispersion, relaxed 32 placings of 2 pairs of endings, and has a work of separation of 0.55 J/m² for this one", "CuInS₂ ends, before relaxing and in one cell of its face, in S, In at 0.8 Å, S at 1.4 Å, In at 2.0 Å", "GeTe ends, before relaxing and in one cell of its face, in GeTe, GeTe at 2.1 Å"], "other_endings": ["in the same DFT with CuInS₂ ending in Cu, S at 0.6 Å, Cu at 1.2 Å, S at 1.7 Å, which ranks 0.04 J/m² behind: valence offset +1.29 eV, conduction offset +0.38 eV, dipole −0.01 eV and work of separation 0.50 J/m², with a bare ionisation energy of 5.90 eV for CuInS₂ and Ge–Cu nearest across (its joined cell's furthest atom, of Ge, moved 1.25 Å; less sure, for charge in r²SCAN's own bands and a rearranged joined cell)", "another pair of endings ties with the first, in this ranking or in the potential's alone, so its values could have come first"], "bonding": "shortest distance across 2.42 Å (Ge–S, the film's atom first); contacts within 1.17 times their covalent radii and 0.7 Å of both atoms' shortest: Ge–S 2.9 per nm² at 2.42–2.53 Å, Te–In 2.9 per nm² at 2.86–2.89 Å", "structure": {"cell_A": [[8.246, 6.194, 0.0], [-8.246, 6.194, 0.0], [0.0, 0.0, 60.48]], "symbols": "Cu S Cu S In S In S Cu S Cu S In S In S Cu S Cu S In S In S Cu S Cu S In S In S Cu S Cu S In S In S Cu S Cu S In S In S Cu S Cu S In S In S Cu S Cu S In S In S Cu S Cu S In S In S Cu S Cu S In S In S Cu S Cu S In S In S Cu S Cu S In S In S Cu S Cu S In S In S Cu S Cu S In S In S Cu S Cu S In S In S Ge Te Ge Te Ge Te Ge Te Ge Te Ge Te Ge Te Ge Te Ge Te Ge Te Ge Te Ge Te Ge Te Ge Te Ge Te Ge Te Ge Te Ge Te Ge Te Ge Te Ge Te Ge Te Ge Te Ge Te Ge Te Ge Te Ge Te Ge Te Ge Te Ge Te Ge Te Ge Te Ge Te Ge Te Ge Te Ge Te Ge Te Ge Te Ge Te Ge Te Ge Te Ge Te Ge Te Ge Te", "substrate_atoms": 120, "positions_from_the_learned_potential_A": [[2.74, 6.86, 7.29], [-1.28, 8.25, 6.66], [3.06, 9.61, 7.94], [-4.26, 5.57, 8.12], [-0.1, 7.64, 8.7], [1.48, 9.43, 9.49], [0.0, 11.35, 10.07], [-1.35, 7.05, 10.81], [2.76, 8.82, 11.29], [-4.28, 4.49, 11.91], [-0.0, 6.34, 12.52], [1.37, 8.12, 12.99], [-0.0, 10.05, 13.75], [-6.71, 5.71, 14.37], [2.75, 7.56, 14.99], [-4.12, 3.29, 15.74], [-5.5, 5.07, 16.22], [1.21, 6.92, 16.83], [-0.0, 8.78, 17.45], [1.37, 10.56, 17.92], [2.75, 6.29, 18.68], [-1.21, 8.14, 19.3], [2.75, 10.0, 19.91], [-4.12, 5.73, 20.67], [-0.0, 7.51, 21.14], [1.21, 9.36, 21.76], [-0.0, 11.22, 22.37], [-1.37, 6.81, 22.85], [2.75, 8.73, 23.61], [-3.96, 4.39, 24.22], [0.0, 6.24, 24.84], [1.38, 8.14, 25.59], [0.01, 9.93, 26.07], [-7.06, 5.63, 26.64], [2.66, 7.36, 27.34], [-1.28, 9.19, 27.81], [-5.46, 5.02, 28.45], [1.52, 6.71, 29.2], [0.11, 8.64, 29.86], [1.23, 10.84, 30.36], [-2.75, 6.86, 7.29], [1.46, 2.06, 6.66], [-2.44, 9.61, 7.94], [6.74, 5.57, 8.12], [-5.6, 7.64, 8.7], [4.22, 3.24, 9.49], [2.75, 5.15, 10.07], [-6.85, 7.05, 10.81], [-2.74, 8.82, 11.29], [-1.53, 10.68, 11.91], [-5.5, 6.34, 12.52], [-4.12, 8.12, 12.99], [2.75, 3.85, 13.75], [4.28, 5.71, 14.37], [-2.75, 7.56, 14.99], [-1.37, 9.48, 15.74], [5.5, 5.07, 16.22], [-4.28, 6.92, 16.83], [2.75, 2.58, 17.45], [4.12, 4.37, 17.92], [-2.75, 6.29, 18.68], [1.53, 1.95, 19.3], [-2.75, 10.0, 19.91], [6.87, 5.73, 20.67], [-5.5, 7.51, 21.14], [3.96, 3.17, 21.76], [2.75, 5.02, 22.37], [-6.87, 6.81, 22.85], [-2.75, 8.73, 23.61], [-1.21, 10.58, 24.22], [-5.5, 6.24, 24.84], [-4.14, 8.18, 25.58], [2.68, 3.73, 26.13], [3.98, 5.57, 26.68], [-2.71, 7.48, 27.24], [1.36, 3.07, 27.9], [5.68, 5.04, 28.41], [-3.94, 6.83, 29.04], [2.91, 2.5, 29.77], [4.56, 4.24, 30.46], [-0.01, 0.66, 7.29], [4.21, 8.25, 6.66], [0.31, 3.42, 7.94], [1.24, 5.57, 8.12], [5.39, 7.64, 8.7], [-1.27, 3.24, 9.49], [-2.75, 5.15, 10.07], [4.14, 7.05, 10.81], [0.01, 2.63, 11.29], [1.21, 4.49, 11.91], [5.5, 6.34, 12.52], [-1.37, 1.93, 12.99], [-2.75, 3.85, 13.75], [-1.21, 5.71, 14.37], [-0.0, 1.36, 14.99], [1.37, 3.29, 15.74], [0.0, 5.07, 16.22], [6.71, 6.92, 16.83], [-2.75, 2.58, 17.45], [-1.37, 4.37, 17.92], [-0.0, 0.1, 18.68], [4.28, 8.14, 19.3], [-0.0, 3.8, 19.91], [1.37, 5.73, 20.67], [5.5, 7.51, 21.14], [-1.53, 3.17, 21.76], [-2.75, 5.02, 22.37], [4.12, 6.81, 22.85], [-0.0, 2.54, 23.61], [1.53, 4.39, 24.22], [5.5, 6.24, 24.84], [-1.38, 1.98, 25.58], [-2.82, 3.71, 26.12], [-1.56, 5.58, 26.62], [-0.0, 1.31, 27.29], [4.02, 9.17, 27.77], [-0.1, 4.99, 28.55], [7.03, 6.92, 29.13], [-2.96, 2.32, 29.86], [-1.93, 4.59, 30.21], [-0.94, 5.09, 53.61], [-0.94, 7.85, 53.82], [-3.01, 8.09, 51.93], [-3.0, 4.78, 51.76], [-0.94, 5.19, 49.31], [-0.95, 7.91, 49.38], [-3.01, 7.99, 47.34], [-3.01, 4.89, 47.34], [-0.94, 4.89, 45.22], [-0.94, 7.99, 45.22], [-3.01, 7.99, 43.1], [-3.01, 4.89, 43.1], [-0.94, 4.89, 40.97], [-0.94, 7.99, 40.97], [-3.01, 7.99, 38.85], [-3.01, 4.89, 38.85], [-0.95, 5.05, 36.48], [-0.89, 7.87, 36.45], [-3.16, 8.14, 34.41], [-2.9, 4.77, 34.32], [-0.86, 4.92, 32.36], [-1.04, 7.77, 32.31], [3.19, 5.09, 53.61], [3.18, 7.85, 53.82], [1.12, 8.09, 51.93], [1.12, 4.78, 51.76], [3.18, 5.19, 49.31], [3.18, 7.91, 49.38], [1.12, 7.99, 47.34], [1.12, 4.89, 47.34], [3.18, 4.89, 45.22], [3.18, 7.99, 45.22], [1.12, 7.99, 43.1], [1.12, 4.89, 43.1], [3.18, 4.89, 40.97], [3.18, 7.99, 40.97], [1.12, 7.99, 38.85], [1.12, 4.89, 38.85], [3.05, 4.65, 36.77], [3.15, 8.06, 36.8], [1.01, 8.04, 34.38], [1.17, 4.68, 34.71], [3.22, 5.15, 32.28], [3.5, 7.94, 32.01], [-5.06, 5.09, 53.61], [-5.07, 7.85, 53.82], [1.12, 1.9, 51.93], [1.12, 10.98, 51.76], [-5.06, 5.19, 49.31], [-5.07, 7.91, 49.38], [1.12, 1.8, 47.34], [1.12, 11.09, 47.34], [-5.07, 4.89, 45.22], [-5.07, 7.99, 45.22], [1.12, 1.8, 43.1], [1.12, 11.09, 43.1], [-5.07, 4.89, 40.97], [-5.07, 7.99, 40.97], [1.12, 1.8, 38.85], [1.12, 11.09, 38.85], [-5.04, 4.63, 36.86], [-4.99, 8.06, 36.73], [1.0, 1.9, 34.58], [1.08, 10.87, 34.29], [-5.31, 4.93, 32.24], [-5.36, 7.78, 32.5], [-0.94, 11.29, 53.61], [-0.94, 1.65, 53.82], [5.24, 8.09, 51.93], [5.25, 4.78, 51.76], [-0.94, 11.39, 49.31], [-0.95, 1.72, 49.38], [5.24, 7.99, 47.34], [5.24, 4.89, 47.34], [-0.94, 11.09, 45.22], [-0.94, 1.8, 45.22], [5.24, 7.99, 43.1], [5.24, 4.89, 43.1], [-0.94, 11.09, 40.97], [-0.94, 1.8, 40.97], [5.24, 7.99, 38.85], [5.24, 4.89, 38.85], [-0.99, 11.3, 36.88], [-0.98, 1.68, 36.81], [5.28, 8.14, 34.27], [5.16, 4.78, 34.33], [-1.0, 11.24, 32.5], [-0.85, 1.63, 32.57]], "relaxed_positions_A": [[2.74, 6.86, 7.29], [-1.28, 8.25, 6.66], [3.06, 9.61, 7.94], [-4.26, 5.57, 8.12], [-0.1, 7.64, 8.7], [1.48, 9.43, 9.49], [0.0, 11.35, 10.07], [-1.35, 7.05, 10.81], [2.76, 8.82, 11.29], [-4.28, 4.49, 11.91], [0.0, 6.34, 12.52], [1.37, 8.12, 12.99], [0.0, 10.05, 13.75], [-6.71, 5.71, 14.37], [2.75, 7.56, 14.99], [-4.12, 3.29, 15.74], [-5.5, 5.07, 16.22], [1.21, 6.92, 16.83], [0.0, 8.78, 17.45], [1.37, 10.56, 17.92], [2.75, 6.29, 18.68], [-1.21, 8.14, 19.3], [2.75, 10.0, 19.91], [-4.12, 5.73, 20.67], [0.0, 7.51, 21.14], [1.21, 9.36, 21.76], [0.0, 11.22, 22.37], [-1.37, 6.81, 22.85], [2.75, 8.73, 23.61], [-3.96, 4.39, 24.22], [0.0, 6.24, 24.84], [1.38, 8.15, 25.59], [0.01, 9.94, 26.07], [-7.06, 5.64, 26.65], [2.68, 7.38, 27.35], [-1.29, 9.19, 27.82], [-5.46, 5.05, 28.45], [1.54, 6.74, 29.22], [0.1, 8.65, 29.86], [1.24, 10.84, 30.38], [-2.75, 6.86, 7.29], [1.46, 2.06, 6.66], [-2.44, 9.61, 7.94], [6.74, 5.57, 8.12], [-5.6, 7.64, 8.7], [4.22, 3.24, 9.49], [2.75, 5.15, 10.07], [-6.85, 7.05, 10.81], [-2.74, 8.82, 11.29], [-1.53, 10.68, 11.91], [-5.5, 6.34, 12.52], [-4.12, 8.12, 12.99], [2.75, 3.85, 13.75], [4.28, 5.71, 14.37], [-2.75, 7.56, 14.99], [-1.37, 9.48, 15.74], [5.5, 5.07, 16.22], [-4.28, 6.92, 16.83], [2.75, 2.58, 17.45], [4.12, 4.37, 17.92], [-2.75, 6.29, 18.68], [1.53, 1.95, 19.3], [-2.75, 10.0, 19.91], [6.87, 5.73, 20.67], [-5.5, 7.51, 21.14], [3.96, 3.17, 21.76], [2.75, 5.02, 22.37], [-6.87, 6.81, 22.85], [-2.75, 8.73, 23.61], [-1.21, 10.58, 24.22], [-5.5, 6.24, 24.84], [-4.14, 8.19, 25.59], [2.69, 3.73, 26.13], [3.97, 5.58, 26.68], [-2.71, 7.47, 27.24], [1.36, 3.08, 27.9], [5.67, 5.05, 28.4], [-3.92, 6.85, 29.05], [2.91, 2.5, 29.77], [4.57, 4.25, 30.48], [-0.01, 0.66, 7.29], [4.21, 8.25, 6.66], [0.31, 3.42, 7.94], [1.24, 5.57, 8.12], [5.39, 7.64, 8.7], [-1.27, 3.24, 9.49], [-2.75, 5.15, 10.07], [4.14, 7.05, 10.81], [0.01, 2.63, 11.29], [1.21, 4.49, 11.91], [5.5, 6.34, 12.52], [-1.37, 1.93, 12.99], [-2.75, 3.85, 13.75], [-1.21, 5.71, 14.37], [0.0, 1.36, 14.99], [1.37, 3.29, 15.74], [0.0, 5.07, 16.22], [6.71, 6.92, 16.83], [-2.75, 2.58, 17.45], [-1.37, 4.37, 17.92], [0.0, 0.1, 18.68], [4.28, 8.14, 19.3], [0.0, 3.8, 19.91], [1.37, 5.73, 20.67], [5.5, 7.51, 21.14], [-1.53, 3.17, 21.76], [-2.75, 5.02, 22.37], [4.12, 6.81, 22.85], [0.0, 2.54, 23.61], [1.53, 4.39, 24.22], [5.5, 6.24, 24.84], [-1.38, 1.99, 25.59], [-2.8, 3.73, 26.1], [-1.55, 5.58, 26.64], [-0.02, 1.31, 27.31], [4.03, 9.21, 27.76], [-0.08, 5.01, 28.56], [7.03, 6.92, 29.16], [-2.95, 2.35, 29.82], [-1.9, 4.6, 30.24], [-0.92, 5.05, 53.55], [-0.93, 7.81, 53.77], [-2.99, 8.06, 51.88], [-2.98, 4.75, 51.71], [-0.92, 5.15, 49.25], [-0.93, 7.87, 49.33], [-2.99, 7.95, 47.28], [-2.99, 4.85, 47.28], [-0.93, 4.85, 45.16], [-0.93, 7.95, 45.16], [-2.99, 7.95, 43.04], [-2.99, 4.85, 43.04], [-0.93, 4.85, 40.92], [-0.93, 7.95, 40.92], [-2.99, 7.95, 38.79], [-2.99, 4.85, 38.79], [-0.94, 5.07, 36.48], [-0.88, 7.87, 36.46], [-3.17, 8.18, 34.38], [-2.92, 4.79, 34.3], [-0.86, 4.9, 32.4], [-1.05, 7.77, 32.32], [3.2, 5.05, 53.55], [3.2, 7.81, 53.77], [1.13, 8.06, 51.88], [1.14, 4.75, 51.71], [3.2, 5.15, 49.25], [3.19, 7.87, 49.33], [1.13, 7.95, 47.28], [1.13, 4.85, 47.28], [3.2, 4.85, 45.16], [3.2, 7.95, 45.16], [1.13, 7.95, 43.04], [1.13, 4.85, 43.04], [3.2, 4.85, 40.92], [3.2, 7.95, 40.92], [1.13, 7.95, 38.79], [1.13, 4.85, 38.79], [3.06, 4.61, 36.76], [3.18, 8.0, 36.76], [0.97, 8.03, 34.33], [1.19, 4.69, 34.69], [3.22, 5.2, 32.26], [3.55, 7.97, 32.02], [-5.04, 5.05, 53.55], [-5.05, 7.81, 53.77], [1.13, 1.86, 51.88], [1.14, 10.94, 51.71], [-5.05, 5.15, 49.25], [-5.05, 7.87, 49.33], [1.13, 1.76, 47.28], [1.13, 11.05, 47.28], [-5.05, 4.85, 45.16], [-5.05, 7.95, 45.16], [1.13, 1.76, 43.04], [1.13, 11.05, 43.04], [-5.05, 4.85, 40.92], [-5.05, 7.95, 40.92], [1.13, 1.76, 38.79], [1.13, 11.05, 38.79], [-5.03, 4.57, 36.85], [-4.96, 7.99, 36.73], [1.02, 1.92, 34.57], [1.06, 10.85, 34.29], [-5.31, 4.89, 32.24], [-5.34, 7.75, 32.5], [-0.92, 11.25, 53.55], [-0.93, 1.62, 53.77], [5.26, 8.06, 51.88], [5.26, 4.75, 51.71], [-0.92, 11.35, 49.25], [-0.93, 1.68, 49.33], [5.26, 7.95, 47.28], [5.26, 4.85, 47.28], [-0.93, 11.05, 45.16], [-0.93, 1.76, 45.16], [5.26, 7.95, 43.04], [5.26, 4.85, 43.04], [-0.93, 11.05, 40.92], [-0.93, 1.76, 40.92], [5.26, 7.95, 38.79], [5.26, 4.85, 38.79], [-0.98, 11.31, 36.84], [-0.96, 1.66, 36.78], [5.28, 8.17, 34.27], [5.15, 4.81, 34.31], [-1.01, 11.26, 32.49], [-0.83, 1.66, 32.58]], "largest_force_eV_per_A": 0.03}, "run_times": ["structure search with the learned potential PET-MAD and D3 (208 atoms): 396 s on 16 vCPUs (AMD EPYC).", "r²SCAN+rVV10 potentials and edges of a bulk crystal in our DFT code, 2 runs (2 to 8 atoms): 3 to 5 s each on 16 vCPUs (AMD EPYC).", "HSE06 band edges of a bulk crystal in our DFT code, 2 runs (2 to 8 atoms): 5 to 9 s each on 16 vCPUs (AMD EPYC).", "r²SCAN+rVV10 relaxation of a slab in our DFT code, 5 runs (88 to 208 atoms): 63 to 1,054 s each on 16 vCPUs (AMD EPYC).", "r²SCAN+rVV10 single point of a slab in our DFT code, 5 runs (88 to 208 atoms): 57 to 349 s each on 16 vCPUs (AMD EPYC, Intel Xeon)."]}